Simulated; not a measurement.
{"film": "amorphous In–Ga–Zn oxide (In:Ga:Zn = 1:1:4)", "defect": "one Cl in place of an O", "series": "Cl atoms in place of O in amorphous In–Ga–Zn oxide (In:Ga:Zn = 1:1:4), from site to site", "method": "Plane-wave PAW DFT in our DFT code, at the one k-point (¼, ¼, ¼) and at the film's own fixed lattice. r²SCAN found the structures, with the middle of a smooth cutoff at 330 eV in the searches and then at 540 eV. HSE06, DD-PBE0 and HISS are single points at those structures, at 510 eV. DD-PBE0 has 1/ε∞ = 0.272 of exact exchange, by the film's calculated ε∞, and HISS is a double range-separated hybrid. An even number of electrons was relaxed without spin, and then tested for a lower magnetic state in r²SCAN, but not in the hybrids. \"HSE06, relaxed\" is no single point, but has each structure converged again in HSE06. At each charge DFT relaxed starting structures about the site. Where a first round of those gave a form of the wanted sort, with an even number of electrons, a learned potential proposed more. The lowest form of that sort was taken, which needn't be the lowest in the cell. Where hops were searched, it then settled, step by step, into any lower minimum that it reaches with its charge kept, either over less than 0.2 eV or, if that minimum is no hop away, by a way no higher than its lowest hop. The film wasn't annealed about it. At +1 it's the ion Cl⁻ at the chosen O's site, or within 2.5 Å of it. At −1, r²SCAN searched for a form that traps two further electrons on metals, of which one lies within 4.2 Å of that site or of the ion. Where there is none, or the level (+1/−1) lies over the conduction edge, it's a shallow donor as far as this search shows, and any such trap is at most metastable. Its starts had the ion at or beside its site, so that form and level are for an ion that has had no time to diffuse away. Parting into a neutral vacancy and a distant ion is often lower, and is estimated apart, where both were calculated. That adds the vacancy's formation energy to that of the added ion that is its cell's lowest in r²SCAN, with no interaction or barrier. Charge 0 wasn't searched, since all three traps of one electron that we tested gave it to the band in a larger cell. A hop moves the defect by over 1.5 Å, or changes which anions are bonded to each other. It keeps its charge all the way, and in r²SCAN has a barrier back of at least 0.15 eV. Ways on which the charge leaves for a band weren't aimed at, and don't count. A move of under 2.5 Å counts only if the ion both loses a metal and gains one. Changing places with an O was hardly searched. A hop may only cross the void that it's in, and leaving that can take several times as much, so the lowest doesn't show how mobile it is. Its hops were aimed at places between the film's atoms. Most leave its own site vacant, though an O may move in. Those by way of a second vacancy, which may be far lower, weren't searched. A hop's barrier is r²SCAN's highest saddle over the start, with no zero-point energy or correction for images. Where it has several, those within 0.1 eV of that one were tested too, and some lower ones, as where its prefactor is large. Its rate adds the waiting time over any of them that lengthens the wait by a quarter or more in some method. An untested one may still be the slowest. A rate is along that one way, and counts no time in any minimum but the start. A hop's end may fall further. A single hop may be undone, so these aren't the activation energies of diffusion. Climbing-image nudged elastic bands (NEBs) ran towards the likeliest neighbouring minima. A saddle was sought at each hump, and any that converged was relaxed down both sides, until saddles, or NEBs with no hump, joined the two ends, or a few rounds had run. The lowest hops found are given, with each sort of end in turn. Rates are from harmonic transition-state theory with quantum modes and no thermal expansion, times Skodje and Truhlar's tunnelling factor for a parabolic barrier. A prefactor is one saddle's rate divided by exp(−barrier/kT), so it includes the zero-point energy, which the barrier leaves out. Every method's rate has r²SCAN's prefactor, in which any other mode within 15 cm⁻¹ of zero counts as 15. The modes are the whole cell's, at the lower cutoff. Structures and charges are r²SCAN's. A way that was still unjoined after a few rounds of NEBs was dropped, unless those put it under every joined hop, in which case more were run. In, Ga and Zn count as bonded to O, F or N within 2.65, 2.35 and 2.5 Å, and to Cl within 0.35 more. Two anions are bonded within 2.1 Å, or 2.3 with Cl. A metal's count of O leaves out an added O₂. Its bond to O is broken or made if it passes that length by 0.15 Å on both sides.", "film's_making": "The film is modelled by 6 cubic, periodic and stoichiometric cells of 156 atoms, with no surface and no hydrogen of their own. A learned potential cooled each from a melt, at 10 K/ps from 1,900 to 700 K, at no pressure. 2 more of this film's cells were dropped for beginning to crystallise. r²SCAN relaxed the cells to zero pressure, though a cube keeps a shear stress of about 1 GPa, and aged them: it put a vacancy (neutral, and +2) or a proton at each O, or a hydride beside each metal atom, relaxed, undid that and relaxed again, and kept any form that was over 0.04 eV lower with no O–O or metal–metal bond. A wider search can still find lower ones. A sputtered or ALD film isn't made so, and its structure may differ.", "known_errors": "At 14 sites of seven such defects in two compositions, r²SCAN's search was repeated with about twice the starts and paths. Two, of F and Cl in an O's place, found lower starts and hadn't ended. Of the others' 14 lowest barriers, eight stayed within 0.05 eV, and six fell, by 3 to 23%, so a lower hop is often missed. Converged again in cells four times as large, in r²SCAN at the lower cutoff, 13 barriers moved by 0.06 eV (root mean square; 4% of their mean), and one of them by about 20%. Another, which moves 26 atoms, didn't converge there. At the same structures, 94 r²SCAN barriers, none of them O₂'s, differed in VASP by 0.05 eV (root mean square; 4% of their mean), and the oxide ion's by 9%. Against the RPA at the same structures, 131 barriers of F, Cl, N₂ and the oxide ion differed by 8% in r²SCAN, 4% in HSE06, 5% in DD-PBE0 and 14% in HISS (root mean squares, over their mean of 1.3 eV). These defects' prefactors weren't tested, and nor was the harmonic approximation.", "lab_check": "We know of no measured barrier or rate that is surely this defect's, so these values are unchecked.", "cell": {"atoms": "In12 Ga12 Zn48 O84", "side_Å": 12.46, "film's_density_g/cm³": 5.7}, "site": "cell 3, site 145 (GaZn2), an O that was chosen at random, apart from its cell's others", "charges": [{"charge": "+1", "start": {"it_is": "a chloride ion", "its_anions": [{"atom": "Cl", "its_metals_(and_how_many_O_each_has)": "Zn at 2.32 Å (3 O), Ga at 2.34 Å (3 O), Zn at 2.62 Å (3 O)", "Bader_charge_e": -0.63}]}, "search": "18 relaxations at neighbouring places, 14 NEBs and 9 saddles, some of which may be the same", "hops": [{"hop": "Cl moves to another place", "its_move_Å": 4.05, "its_metals": {"kept": "none", "lost": "GaZn2", "gained": "Zn2"}, "from_its_site_at_the_start_and_the_end_Å": [0.5, 3.5], "an_O_ends_within_1_Å_of_where_it_was": false, "saddles_on_the_way": 4, "at_the_highest": "a rearrangement on the way", "film's_change": {"furthest_move": "Cl by 4.05 Å", "move_over_0.5_Å": "1 Cl, 6 O, 8 Zn and 2 Ga", "bonds_broken": "1 Ga–O and 7 Zn–O", "bonds_made": "1 In–O, 2 Ga–O and 10 Zn–O"}, "saddle": {"its_unstable_mode_moves_most": "O", "its_anions": [{"atom": "Cl", "its_metals_(and_how_many_O_each_has)": "Zn at 2.33 Å (3 O), Zn at 2.59 Å (4 O), Ga at 2.61 Å (4 O), Zn at 2.73 Å (4 O)", "Bader_charge_e": -0.67}], "moving_O's_metals": "Ga at 1.89 Å (4 O), Zn at 2.08 Å (4 O), In at 2.13 Å (5 O), Zn at 2.40 Å (5 O)", "atoms_within_3.5_Å_of_the_moving_O_xyz": "O 0.00 0.00 0.00; Ga 1.48 0.39 1.10; Zn 0.94 1.08 -1.50; In -1.40 -1.38 -0.81; Zn -1.28 0.01 2.04; O 1.82 1.83 0.05; Zn 1.78 -2.10 -0.10; O -1.70 -1.82 1.22; O 0.61 0.43 2.73; O 0.29 -2.59 -1.15; O 2.11 -1.43 1.58; O -1.97 -0.10 -2.29; O 1.32 -0.12 -3.10; O -0.16 2.18 -2.71", "imaginary_wavenumber_cm⁻¹": 72}, "end": {"it_is": "a chloride ion", "its_anions": [{"atom": "Cl", "its_metals_(and_how_many_O_each_has)": "Zn at 2.35 Å (3 O), Zn at 2.53 Å (4 O)", "Bader_charge_e": -0.69}]}, "end_over_the_start_eV": {"r²SCAN": 0.46, "HSE06": 0.52, "DD-PBE0": 0.55, "HISS": 0.77, "HSE06, relaxed": 0.53}, "barrier_eV": {"r²SCAN": 1.38, "HSE06": 1.42, "DD-PBE0": 1.44, "HISS": 1.58, "HSE06, relaxed": 1.43}, "barrier's_range_across_methods": {"eV": 0.2, "percent_of_their_mean": 14}, "repeats": [{"method": "Exact exchange with RPA correlation in our DFT code, on r²SCAN's orbitals, with a screening cutoff of 200 eV and at the same k-point and structures. The program warns of so coarse a mesh, but in one InGaZnO₄ cell a 2×2×2 one moved a level and two barriers of vacancies or H by under 0.01 eV (about 1% of a barrier).", "barrier_eV": 1.43}], "zero-point_change_eV": -0.02, "other_saddles_that_slow_it": [{"over_r²SCAN's_highest_eV": {"r²SCAN": -0.02, "HSE06": 0.02, "DD-PBE0": 0.01, "HISS": -0.02}, "imaginary_wavenumber_cm⁻¹": 48, "zero-point_change_eV": 0.0, "prefactor_THz": {"100 °C": 1.6, "250 °C": 1.5, "400 °C": 1.5}}], "rates": {"100 °C": {"prefactor_THz": 4.8, "log10_of_the_rate_per_second": {"r²SCAN": -6.4, "HSE06": -7.4, "DD-PBE0": -7.5, "HISS": -9.1, "HSE06, relaxed": -7.6}, "range_in_decades": 2.8}, "250 °C": {"prefactor_THz": 4.4, "log10_of_the_rate_per_second": {"r²SCAN": -1.1, "HSE06": -1.9, "DD-PBE0": -1.9, "HISS": -3.1, "HSE06, relaxed": -1.9}, "range_in_decades": 2.0}, "400 °C": {"prefactor_THz": 4.3, "log10_of_the_rate_per_second": {"r²SCAN": 1.8, "HSE06": 1.2, "DD-PBE0": 1.2, "HISS": 0.3, "HSE06, relaxed": 1.2}, "range_in_decades": 1.5}}, "notes": ["Its rates count the other saddle given too, while the barrier and the prefactor beside them are those of r²SCAN's highest alone. A height over it is from single points at both saddles, as the search left them, with spin tested only at a narrow gap. Relaxed HSE06 takes HSE06's.", "Much of the cell rearranges on the way, so its barrier and prefactor may depend strongly on the cell's size."]}], "barriers_of_the_other_hops_that_were_found,_in_r²SCAN_at_the_lower_cutoff_eV": [2.02, 2.96], "notes": ["r²SCAN's search also met a minimum 0.57 eV under the start, with the defect 3.1 Å away and 5 of the atoms moved by over 0.5 Å."]}], "note_on_the_runs": "A run of rough relaxations has up to four, with the time of all and the steps of the longest.", "run_times": ["rough r²SCAN relaxations of a search, in our DFT code, 5 runs (156 atoms): 620 to 2,071 s each on 4 vCPUs (AMD EPYC, Intel Xeon).", "rough r²SCAN bands, with their saddles and descents, in our DFT code, 14 runs (156 atoms): 191 to 3,258 s each on 4 vCPUs (AMD EPYC, Intel Xeon).", "r²SCAN saddle search and single point, in our DFT code (156 atoms): 272 s on 8 vCPUs (AMD EPYC).", "single points in HSE06, DD-PBE0, HISS, with the search for lower states, in our DFT code (156 atoms): 773 s on 16 vCPUs (AMD EPYC).", "HSE06 saddle search and single point, in our DFT code (156 atoms): 612 s on 16 vCPUs (AMD EPYC).", "r²SCAN relaxation and single point, in our DFT code (156 atoms): 138 s on 8 vCPUs (AMD EPYC).", "single points in HSE06, DD-PBE0, HISS, with the search for lower states, in our DFT code (156 atoms): 40 s on one H100.", "HSE06 relaxation and single point, in our DFT code (156 atoms): 22 s on one H100.", "the whole cell's rough r²SCAN force constants, by finite differences, in our DFT code, 3 runs (156 atoms): 158 to 165 s each on one H100.", "single point with r²SCAN, then the RPA, in our DFT code, 2 runs (156 atoms): 75 to 95 s each on one H100.", "single points in r²SCAN, HSE06, DD-PBE0, HISS, with the search for lower states, in our DFT code, 2 runs (156 atoms): 43 to 46 s each on one H100."]}